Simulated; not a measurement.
{"property": "ideal tensile strength", "host": "InAs", "host_structure": "zinc-blende", "load": "tension along [2 2 1]", "series": ["Ideal strengths of zinc-blende InAs", "The ideal strength of zinc-blende crystals in tension along [2 2 1]"], "definition": "The crystal is stretched along [2 2 1], which is z, with its atoms and the other five stresses relaxed. The x axis is along [1 -1 0]. The ideal strength is the first peak of the true stress against the engineering strain, along a path that keeps the cell's periodicity and the symmetry that the load leaves. It is an upper bound for a crystal with no defects, and real ones usually fail far below it.", "method": "r²SCAN, PBEsol and RPBE each relaxed the crystal and followed its own path, in VASP 6.6.1 (a patched build), in a cell of 2 atoms with 4,096 k-points and Gaussian smearing of 0.1 eV. All values are from plane waves to 600 eV and the PAW datasets In_d_GW and As_d. Stresses were corrected for the basis's Pulay stress. An optimiser of ours relaxed whatever the load's symmetry leaves free, until what was left should change the stress by about 1% or 0.02 GPa, though a point, even the peak, can be some 6% high where the crystal is about to give way. The highest point was then nudged, within that symmetry, and relaxed again more tightly. A fall of under 2% or 0.03 GPa isn't counted as a peak. The peak is the highest calculated point, so its strain can be off by half a step, and its stress can be about 2% low. HSE06 is a single point at r²SCAN's peak, on 125 k-points. Its stress is the slope of its energy along that path, with r²SCAN's change to the finer mesh added, so it only estimates its own peak. The runs had no spin, and at the highest stress a start from parallel moments found no lower state. r²SCAN's path was tested near its highest stress, and further back if it was unstable there. The test took the phonons by finite displacements (Phonopy), at the 8 wavevectors of a supercell of 16 atoms with 96 k-points, and long waves in every direction from the elastic constants under that stress. It misses instabilities at other wavevectors, and any that has healed by that strain. Wavevectors are in the conventional cell's reciprocal vectors. Gaps are those on the k-mesh. There is no spin–orbit coupling, zero-point motion or temperature.", "known_errors": "On the cases calculated so far, the main method missed its check against published measurements, most of them taken from abstracts or at second hand: the limit in tension should be at least the strength of the best whiskers, nanowires and sheets, and was 2.4 times that at the median of 31 axes. But it was over 10% below in 5, mostly fcc metals along [1 1 0], whose measurements are themselves doubtful. Over all, the order was right in 84% of the pairs whose measurements differ by over 30%. In a sample of cases, a finer k-mesh with less smearing moved most peaks by under 1%, but several metals' by up to 7%. Where a curve pauses, the mesh can also decide whether that pause counts as the first peak, and so change the value severalfold. Single points in a second code, our DFT code, on the same structures gave most peak stresses within 2%, and all over 1 GPa within 6%. Where PBEsol's peak was estimated in the same way as HSE06's, as a test, it missed that functional's own by 1% at the median, but by over 10% in a few cases.", "peak_stress_GPa": {"r2SCAN": 10.1, "PBEsol": 9.28, "RPBE": 7.4, "HSE06": 10.9}, "agreement": "The methods span 3.5 GPa, or 37% of their mean size.", "strain_at_the_peak_percent": {"r2SCAN": 20.0, "PBEsol": 18.8, "RPBE": 17.5}, "how_the_path_ends": {"r2SCAN, PBEsol and RPBE": "The stress passes through a smooth peak."}, "earlier_instability": "In r²SCAN no tested phonon or long wave is clearly unstable at a strain of 17.5%, where the stress is 97% of its highest.", "peak_stress_over_modulus_under_this_load_r2SCAN": 0.117, "unstrained_crystal": {"space_group": "F-43m (216)", "conventional_cell_to_which_the_indices_refer": {"r2SCAN": {"a_ang": 6.11}, "PBEsol": {"a_ang": 6.086}, "RPBE": {"a_ang": 6.255}}, "modulus_under_this_load_from_the_elastic_constants_r2SCAN_GPa": 86, "the_same_from_a_parabola_through_the_path's_first_three_points_r2SCAN_GPa": 85, "structure_r2SCAN": {"cell_ang": [[-2.16, -2.16, 3.055], [2.16, -2.16, 3.055], [0.0, 1.44, 4.073]], "atoms_ang": ["In 0.000 0.000 0.000", "As 0.000 -0.720 2.546"]}}, "path_r2SCAN": {"columns": ["strain_percent", "stress_GPa", "energy_meV_per_atom", "volume_change_percent", "strain_along_x_percent", "strain_along_y_percent", "the_In–As_bond_that_stretches_most_ang", "gap_eV"], "rows": ["0.0 | 0.01 | 0.0 | 0.0 | 0.0 | 0.0 | 2.646 | 0.0", "1.0 | 0.85 | 0.7 | 0.5 | -0.1 | -0.4 | 2.656 | 0.0", "2.5 | 2.09 | 4.6 | 1.2 | -0.2 | -1.1 | 2.674 | 0.0", "5.0 | 4.0 | 18.0 | 2.4 | -0.3 | -2.1 | 2.705 | 0.0", "7.5 | 5.72 | 39.0 | 3.7 | -0.3 | -3.3 | 2.742 | 0.13", "10.0 | 7.15 | 66.5 | 4.8 | -0.4 | -4.4 | 2.782 | 0.17", "12.5 | 8.33 | 99.1 | 5.9 | -0.3 | -5.6 | 2.825 | 0.2", "15.0 | 9.21 | 135.6 | 6.8 | -0.2 | -6.9 | 2.873 | 0.1", "17.5 | 9.82 | 174.7 | 7.6 | -0.1 | -8.4 | 2.924 | 0.0", "20.0 | 10.1 | 215.0 | 8.2 | 0.1 | -9.9 | 2.988 | 0.0", "22.5 | 10.0 | 255.1 | 8.7 | 0.3 | -11.5 | 3.053 | 0.0", "25.0 | 8.63 | 292.2 | 11.5 | 0.2 | -11.0 | 3.233 | 0.0"]}, "tests_of_stability_r2SCAN": {"columns": ["strain_percent", "lowest_phonon", "stiffness_of_the_softest_long_wave_GPa"], "rows": ["17.5 | 1.12 THz at q = (0.5, 0.5, -0.5) | 4.2"]}, "path_PBEsol_strain_percent_and_stress_GPa": "0.0 -0.01; 1.0 0.79; 2.5 1.95; 5.0 3.76; 7.5 5.39; 10.0 6.77; 12.5 7.87; 15.0 8.75; 17.5 9.28; 18.8 9.28; 19.5 9.27; 20.0 9.21; 20.6 9.14; 21.2 8.56", "path_RPBE_strain_percent_and_stress_GPa": "0.0 0.0; 1.0 0.71; 2.5 1.71; 5.0 3.26; 7.5 4.6; 10.0 5.73; 12.5 6.6; 15.0 7.19; 17.5 7.4; 20.0 7.12", "at_the_highest_stress_r2SCAN": {"space_group": "Cm (8)", "stresses_xx_yy_zz_yz_xz_xy_GPa_tension_positive": [-0.01, 0.0, 10.1, 0.02, 0.0, 0.0], "bonds_in_the_cell_with_their_lengths_unstrained_and_here_ang": ["1 In–As: 2.65 to 2.99", "1 In–As: 2.65 to 2.77", "2 In–As: 2.65 to 2.64"], "structure": {"cell_ang": [[-2.162, -1.947, 3.434], [2.162, -1.947, 3.434], [0.0, 1.298, 5.042]], "atoms_ang": ["In 0.000 -0.069 0.017", "As 0.000 -0.580 2.961"]}}, "gaps_there_on_HSE06's_mesh_eV": {"HSE06": 0.22, "r2SCAN": 0.0}, "run_times": ["r²SCAN relaxation of the crystal, in VASP (2 atoms): 173 s on 16 vCPUs (AMD EPYC).", "r²SCAN relaxations along the path, in VASP, 4 runs (2 atoms): 1,248 to 1,888 s each on 16 vCPUs (AMD EPYC, Intel Xeon).", "r²SCAN single point at the peak, and a trial of moments, in VASP (2 atoms): 1,288 s on 16 vCPUs (AMD EPYC).", "HSE06 single point at the peak, in VASP (2 atoms): 1,292 s on 32 vCPUs (AMD EPYC).", "r²SCAN single point at the peak, in VASP (2 atoms): 36 s on 16 vCPUs (AMD EPYC).", "r²SCAN phonons and stiffness of the unstrained crystal, in VASP (32 atoms): 4,674 s on 32 vCPUs (AMD EPYC).", "r²SCAN phonons and stiffness of the strained crystal, in VASP (16 atoms): 6,558 s on 32 vCPUs (AMD EPYC).", "PBEsol relaxation of the crystal, in VASP (2 atoms): 38 s on 16 vCPUs (AMD EPYC).", "PBEsol relaxations along the path, in VASP, 2 runs (2 atoms): 911 to 1,797 s each on 16 vCPUs (AMD EPYC).", "RPBE relaxation of the crystal, in VASP (2 atoms): 62 s on 16 vCPUs (AMD EPYC).", "RPBE relaxations along the path, in VASP, 2 runs (2 atoms): 551 to 1,208 s each on 16 vCPUs (AMD EPYC)."]}